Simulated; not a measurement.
{"material": "Fd-3m Si(110) on Pnma CaTiO₃(001)", "family": "junctions of semiconductors and insulators", "design": {"substrate": "CaTiO3", "film": "Si", "fit": 1}, "method": "One abrupt interface between two stoichiometric slabs in vacuum, at 0 K, with the film strained to the substrate. Indices are on the axes of each space group's standard setting. Each crystal was relaxed beforehand in r²SCAN+rVV10 in VASP. The learned potential PET-MAD ranked its faces and endings, and with D3 chose the arrangement, and but for magnetic metals and some other magnets set the film's thinning and inner displacements and each slab's far face, which DFT holds as they are. r²SCAN+rVV10 in our DFT code (PAW, 480 eV, dipole correction) relaxed up to 6 Å on each side of the interface, and the same atoms of each slab alone, for up to three pairs of endings. The values are those of the pair with the highest work of separation less the cost of its two cuts, which is the potential's less what the bare slabs gain in DFT. Band edges are those of the unstrained bulk crystals in HSE06, plus any spin–orbit shift from r²SCAN in VASP, lined up by the atoms' potentials in each slab's middle, and followed to the interface along any field there.", "check_against_measurements": {"summary": "The valence offsets were compared with published measurements on 103 pairs, whatever face was measured, and the conduction offsets on 40, many of them derived from measured gaps. They were 0.91 and 0.93 eV off (root mean square). Half of the valence offsets were within 0.38 eV, but 19 missed by over 1 eV, and the worst by 3.9 eV. Sorted afterwards, those with a face that is said to be made neutral by a partly filled plane, or with a warning of a field, did no better than predicting no change, and those with a gap of over 6 eV were about 1.2 eV off. The work and the dipole are unchecked. About a fifth of the library was added after this comparison: most of its magnets, ordered alloys and semimetals, every crystal of over 24 atoms, and those with Pr, Nd or a noble gas.", "properties": {"valence offset": {"bar": "missed, with a mean error in a change of 0.92 eV, against a bar of 0.35 and 1.76 for predicting no change", "least_change_taken_as_resolved": "0.95 eV"}, "conduction offset": {"bar": "missed, with a mean error in a change of 0.70 eV, against a bar of 0.35 and 1.42 for predicting no change", "least_change_taken_as_resolved": "0.95 eV"}}}, "known_limit": "Our DFT code often warns that a k-mesh, which is shifted off Γ, lacks the crystal's symmetry. For 107 bulk crystals with that warning, the HSE06 gaps were within 0.1 eV of VASP's. Its effect on the slabs is untested.", "warnings": ["Nothing tests how far the two crystals would react in time, or whether this interface could be grown. Other faces, endings or oxygen contents can give very different values."], "caution": "Some of these results are doubtful; see the notes after them.", "substrate": {"formula": "CaTiO3", "space_group": "Pnma", "lattice_lengths_A": [5.444, 7.62, 5.363], "face": "(001)", "cells_in_the_ending": 1, "outer_planes_before_relaxing": "O₂, O at 0.7 Å, Ca₂Ti₂ at 1.1 Å, O at 1.5 Å", "on_the_relaxed_bare_face": "each element's outermost atom lies at a depth of 0.0 Å for O, 0.7 Å for Ca and 0.9 Å for Ti", "hse06_gap_eV": 3.93, "r2scan_rvv10_gap_without_spin_orbit_coupling_eV": 2.82, "spin_orbit_coupling_included": false, "bare_ionisation_energy_eV": 7.33, "bare_electron_affinity_eV": 3.4}, "film": {"formula": "Si", "space_group": "Fd-3m", "lattice_lengths_A": [5.431, 5.431, 5.431], "face": "(110)", "cells_in_the_ending": 1, "outer_planes_before_relaxing": "Si₂, Si₂ at 1.9 Å", "note": "The lattice lengths are the unstrained crystal's, and the bare levels the strained film's.", "hse06_gap_eV": 1.12, "r2scan_rvv10_gap_without_spin_orbit_coupling_eV": 0.72, "spin_orbit_coupling_included": false, "bare_ionisation_energy_eV": 5.5, "bare_electron_affinity_eV": 4.39}, "fit": "2 cells of Si(110) on 1 of CaTiO₃(001), with [001] along [100], in 41.5 Å² and 122 atoms; the film is strained by +0.2% and −0.8% in the plane and +0.2% along its normal", "values": {"valence_offset_eV": 2.75, "conduction_offset_eV": -0.06, "work_of_separation_J_per_m2": 1.89, "shortest_distance_across_A": 1.68, "interface_dipole_eV": 0.93, "alignment": "between types I and II, as the two conduction edges are nearly level"}, "standard_errors": {"valence_offset_eV": 0.05, "conduction_offset_eV": 0.05, "interface_dipole_eV": 0.05}, "definitions": {"valence_offset_eV": "The film's valence edge less the substrate's.", "conduction_offset_eV": "The film's conduction edge less the substrate's.", "work_of_separation_J_per_m2": "The energy to part the interface into two relaxed slabs, with the film still strained.", "shortest_distance_across_A": "The shortest distance between an atom of the substrate and one of the film.", "interface_dipole_eV": "How far joining raises the film's levels against the substrate's, from where a common vacuum level puts them.", "standard_errors": "Rough allowances for tied endings, a field in a slab, charge in r²SCAN's bands or a semimetal's gap on the k-mesh. They aren't statistical, and leave out the method's own error."}, "search": ["the learned potential PET-MAD, with D3's dispersion, relaxed 32 placings, and has a work of separation of 1.99 J/m² for this one", "CaTiO₃ ends, before relaxing and in one cell of its face, in O₂, O at 0.7 Å, Ca₂Ti₂ at 1.1 Å, O at 1.5 Å", "Si ends, before relaxing and in one cell of its face, in Si₂, Si₂ at 1.9 Å", "the far face of Si, away from the interface, is capped with hydrogen, which the count of atoms includes"], "other_endings": [], "bonding": "shortest distance across 1.68 Å (Si–O, the film's atom first); contacts within 1.17 times their covalent radii and 0.7 Å of both atoms' shortest: Si–O 7.2 per nm² at 1.68–1.70 Å, Si–Ca 2.4 per nm² at 2.91 Å", "structure": {"cell_A": [[5.444, 0.0, 0.0], [0.0, 7.62, 0.0], [0.0, 0.0, 56.0]], "symbols": "O O O Ca Ti Ti Ca O O O O O O Ca Ti Ti Ca O O O O O O Ca Ti Ti Ca O O O O O O Ca Ti Ti Ca O O O O O O Ca Ti Ti Ca O O O O O O Ca Ti Ti Ca O O O O O O Ca Ti Ti Ca O O O Si Si Si Si Si Si Si Si Si Si Si Si Si Si Si Si Si Si Si Si Si Si Si Si H H Si Si Si Si Si Si Si Si Si Si Si Si Si Si Si Si Si Si Si Si Si Si Si Si H H", "substrate_atoms": 70, "positions_from_the_learned_potential_A": [[1.77, 3.75, 7.14], [1.77, 0.07, 7.14], [5.26, 5.72, 7.62], [2.92, 1.91, 8.05], [0.28, 7.57, 8.07], [0.28, 3.86, 8.07], [2.89, 5.72, 7.84], [5.28, 1.91, 8.08], [3.81, 4.02, 9.15], [3.81, 7.42, 9.15], [1.05, 4.06, 9.7], [1.05, 7.37, 9.7], [2.57, 1.9, 10.33], [5.23, 5.72, 10.72], [2.79, 0.01, 10.7], [2.79, 3.81, 10.71], [0.24, 1.91, 10.78], [2.84, 5.72, 11.12], [4.3, 3.5, 11.85], [4.3, 0.31, 11.85], [1.58, 3.51, 12.29], [1.58, 0.3, 12.29], [0.1, 5.72, 13.0], [2.95, 1.9, 13.37], [0.0, 0.0, 13.41], [0.0, 3.81, 13.41], [2.5, 5.72, 13.46], [5.34, 1.9, 13.82], [3.86, 4.11, 14.53], [3.86, 7.32, 14.53], [1.14, 4.11, 14.97], [1.14, 7.32, 14.97], [2.62, 1.9, 15.68], [5.22, 5.72, 16.05], [2.72, 0.0, 16.09], [2.72, 3.81, 16.09], [0.22, 1.9, 16.14], [2.82, 5.72, 16.5], [4.3, 3.51, 17.22], [4.3, 0.3, 17.22], [1.58, 3.51, 17.65], [1.58, 0.3, 17.65], [0.1, 5.72, 18.37], [2.95, 1.9, 18.73], [0.0, 0.0, 18.77], [0.0, 3.81, 18.77], [2.5, 5.72, 18.82], [5.34, 1.9, 19.18], [3.87, 4.06, 19.94], [3.87, 7.37, 19.94], [1.14, 4.1, 20.37], [1.13, 7.33, 20.37], [2.54, 1.9, 21.2], [5.21, 5.71, 21.34], [2.7, 7.6, 21.45], [2.69, 3.82, 21.44], [0.16, 1.89, 21.43], [2.88, 5.71, 21.8], [4.31, 3.39, 22.67], [4.3, 0.41, 22.68], [1.56, 3.71, 23.14], [1.55, 0.11, 23.14], [5.14, 5.71, 23.66], [2.86, 1.9, 23.95], [5.4, 7.53, 24.15], [5.39, 3.89, 24.13], [2.77, 5.72, 24.04], [0.45, 1.91, 24.97], [3.71, 3.82, 25.24], [3.71, 7.62, 25.24], [5.39, 1.92, 47.64], [4.04, 3.83, 47.64], [2.68, 3.82, 45.74], [1.31, 1.92, 45.74], [5.4, 1.91, 43.82], [4.04, 3.82, 43.82], [2.68, 3.82, 41.9], [1.31, 1.91, 41.9], [5.4, 1.91, 39.98], [4.03, 3.81, 39.98], [2.68, 3.82, 38.05], [1.31, 1.91, 38.05], [5.4, 1.91, 36.13], [4.03, 3.81, 36.13], [2.68, 3.82, 34.21], [1.31, 1.91, 34.21], [5.4, 1.91, 32.28], [4.03, 3.81, 32.28], [2.67, 3.82, 30.38], [1.31, 1.91, 30.35], [5.39, 1.91, 28.43], [4.03, 3.83, 28.48], [2.68, 3.86, 26.57], [1.26, 1.92, 26.49], [0.81, 1.92, 48.86], [3.18, 3.83, 48.86], [5.39, 5.73, 47.64], [4.04, 0.02, 47.64], [2.68, 0.01, 45.74], [1.31, 5.73, 45.74], [5.4, 5.72, 43.82], [4.04, 0.01, 43.82], [2.68, 0.01, 41.9], [1.31, 5.72, 41.9], [5.4, 5.72, 39.98], [4.03, 0.0, 39.98], [2.68, 0.01, 38.05], [1.31, 5.72, 38.05], [5.4, 5.72, 36.13], [4.03, 0.0, 36.13], [2.68, 0.01, 34.21], [1.31, 5.72, 34.21], [5.4, 5.72, 32.28], [4.03, 0.0, 32.28], [2.67, 0.01, 30.38], [1.31, 5.72, 30.36], [5.42, 5.73, 28.43], [4.04, 0.0, 28.49], [2.69, 7.6, 26.58], [1.2, 5.74, 26.44], [0.81, 5.74, 48.86], [3.18, 0.02, 48.86]], "relaxed_positions_A": [[1.77, 3.75, 7.14], [1.77, 0.07, 7.14], [5.26, 5.72, 7.62], [2.92, 1.91, 8.05], [0.28, 7.57, 8.07], [0.28, 3.86, 8.07], [2.89, 5.72, 7.84], [5.28, 1.91, 8.08], [3.81, 4.02, 9.15], [3.81, 7.42, 9.15], [1.05, 4.06, 9.7], [1.05, 7.37, 9.7], [2.57, 1.9, 10.33], [5.23, 5.72, 10.72], [2.79, 0.01, 10.7], [2.79, 3.81, 10.71], [0.24, 1.91, 10.78], [2.84, 5.72, 11.12], [4.3, 3.5, 11.85], [4.3, 0.31, 11.85], [1.58, 3.51, 12.29], [1.58, 0.3, 12.29], [0.1, 5.72, 13.0], [2.95, 1.9, 13.37], [0.0, 0.0, 13.41], [0.0, 3.81, 13.41], [2.5, 5.72, 13.46], [5.34, 1.9, 13.82], [3.86, 4.11, 14.53], [3.86, 7.32, 14.53], [1.14, 4.11, 14.97], [1.14, 7.32, 14.97], [2.62, 1.9, 15.68], [5.22, 5.72, 16.05], [2.72, 0.0, 16.09], [2.72, 3.81, 16.09], [0.22, 1.9, 16.14], [2.82, 5.72, 16.5], [4.3, 3.51, 17.22], [4.3, 0.3, 17.22], [1.58, 3.51, 17.65], [1.58, 0.3, 17.65], [0.1, 5.72, 18.37], [2.95, 1.9, 18.73], [0.0, 0.0, 18.77], [0.0, 3.81, 18.77], [2.5, 5.72, 18.82], [5.34, 1.9, 19.18], [3.86, 4.07, 19.94], [3.86, 7.36, 19.94], [1.12, 4.1, 20.39], [1.12, 7.33, 20.39], [2.53, 1.91, 21.2], [5.2, 5.72, 21.34], [2.69, 7.61, 21.44], [2.69, 3.82, 21.44], [0.16, 1.9, 21.41], [2.88, 5.72, 21.81], [4.31, 3.39, 22.68], [4.3, 0.41, 22.68], [1.56, 3.69, 23.19], [1.56, 0.12, 23.19], [5.15, 5.71, 23.69], [2.87, 1.91, 23.94], [5.39, 7.54, 24.13], [5.39, 3.89, 24.13], [2.77, 5.72, 24.03], [0.47, 1.91, 25.04], [3.71, 3.83, 25.27], [3.71, 7.61, 25.27], [5.42, 1.93, 47.72], [4.08, 3.83, 47.72], [2.71, 3.83, 45.82], [1.35, 1.92, 45.82], [5.43, 1.92, 43.9], [4.07, 3.82, 43.9], [2.71, 3.82, 41.98], [1.35, 1.91, 41.98], [5.44, 1.91, 40.06], [4.07, 3.82, 40.06], [2.71, 3.82, 38.13], [1.35, 1.91, 38.13], [5.44, 1.91, 36.21], [4.07, 3.82, 36.21], [2.71, 3.82, 34.29], [1.35, 1.91, 34.29], [5.44, 1.91, 32.36], [4.07, 3.82, 32.36], [2.71, 3.82, 30.45], [1.35, 1.91, 30.43], [5.43, 1.91, 28.5], [4.06, 3.82, 28.54], [2.72, 3.84, 26.62], [1.29, 1.91, 26.54], [0.85, 1.93, 48.94], [3.21, 3.83, 48.94], [5.42, 5.74, 47.72], [4.08, 0.02, 47.72], [2.71, 0.02, 45.82], [1.35, 5.73, 45.82], [5.43, 5.73, 43.9], [4.07, 0.01, 43.9], [2.71, 0.01, 41.98], [1.35, 5.72, 41.98], [5.44, 5.72, 40.06], [4.07, 0.01, 40.06], [2.71, 0.01, 38.13], [1.35, 5.72, 38.13], [5.44, 5.72, 36.21], [4.07, 0.01, 36.21], [2.71, 0.01, 34.29], [1.35, 5.72, 34.29], [5.44, 5.72, 32.36], [4.07, 0.01, 32.36], [2.71, 0.0, 30.45], [1.33, 5.72, 30.43], [5.44, 5.72, 28.49], [4.07, 0.01, 28.54], [2.72, 7.6, 26.62], [1.25, 5.72, 26.51], [0.85, 5.74, 48.94], [3.21, 0.02, 48.94]], "largest_force_eV_per_A": 0.032}, "notes_on_the_results": {"warnings": ["The slab of CaTiO₃ carries a field, by which its levels are put 0.36 eV lower at the interface than in its middle. The values are less sure for that.", "Alone, the slab of Si has states deep in its gap, as a face that isn't fully reconstructed does. Its bare levels, the dipole and the work may therefore be far from a real surface's, and so may the line-up where the crystals hardly bond.", "The joined cell has next to no gap in r²SCAN, so the offsets depend on how the states there are filled."]}, "run_times": ["structure search with the learned potential PET-MAD and D3 (122 atoms): 257 s on 16 vCPUs (AMD EPYC).", "r²SCAN+rVV10 potentials and edges of a bulk crystal in our DFT code, 2 runs (2 to 20 atoms): 5 to 10 s each on 16 vCPUs (AMD EPYC, Intel Xeon).", "HSE06 band edges of a bulk crystal in our DFT code (20 atoms): 12 s on 60 vCPUs (AMD EPYC).", "HSE06 band edges of a bulk crystal in our DFT code (2 atoms): 6 s on 16 vCPUs (Intel Xeon).", "r²SCAN+rVV10 relaxation of a slab in our DFT code, 3 runs (52 to 122 atoms): 52 to 254 s each on 16 vCPUs (Intel Xeon).", "r²SCAN+rVV10 single point of a slab in our DFT code, 3 runs (52 to 122 atoms): 27 to 155 s each on 16 vCPUs (Intel Xeon)."]}